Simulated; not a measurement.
{"material": "F-43m BAs(111)B on Fddd BaAu₂P₄(011)", "family": "junctions of semiconductors and insulators", "design": {"substrate": "BaAu2P4", "film": "BAs", "fit": 1}, "method": "One abrupt interface between two stoichiometric slabs in vacuum, at 0 K, with the film strained to the substrate. Indices are on the axes of each space group's standard setting. Each crystal was relaxed beforehand in r²SCAN+rVV10 in VASP. The learned potential PET-MAD ranked its faces and endings, and with D3 chose the arrangement, and but for magnetic metals and some other magnets set the film's thinning and inner displacements and each slab's far face, which DFT holds as they are. r²SCAN+rVV10 in our DFT code (PAW, 480 eV, dipole correction) relaxed up to 6 Å on each side of the interface, and the same atoms of each slab alone, for up to three pairs of endings. The values are those of the pair with the highest work of separation less the cost of its two cuts, which is the potential's less what the bare slabs gain in DFT. Band edges are those of the unstrained bulk crystals in HSE06, plus any spin–orbit shift from r²SCAN in VASP, lined up by the atoms' potentials in each slab's middle, and followed to the interface along any field there.", "check_against_measurements": {"summary": "The valence offsets were compared with published measurements on 103 pairs, whatever face was measured, and the conduction offsets on 40, many of them derived from measured gaps. They were 0.91 and 0.93 eV off (root mean square). Half of the valence offsets were within 0.38 eV, but 19 missed by over 1 eV, and the worst by 3.9 eV. Sorted afterwards, those with a face that is said to be made neutral by a partly filled plane, or with a warning of a field, did no better than predicting no change, and those with a gap of over 6 eV were about 1.2 eV off. The work and the dipole are unchecked. About a fifth of the library was added after this comparison: most of its magnets, ordered alloys and semimetals, every crystal of over 24 atoms, and those with Pr, Nd or a noble gas.", "properties": {"valence offset": {"bar": "missed, with a mean error in a change of 0.92 eV, against a bar of 0.35 and 1.76 for predicting no change", "least_change_taken_as_resolved": "0.95 eV"}, "conduction offset": {"bar": "missed, with a mean error in a change of 0.70 eV, against a bar of 0.35 and 1.42 for predicting no change", "least_change_taken_as_resolved": "0.95 eV"}}}, "known_limit": "Our DFT code often warns that a k-mesh, which is shifted off Γ, lacks the crystal's symmetry. For 107 bulk crystals with that warning, the HSE06 gaps were within 0.1 eV of VASP's. Its effect on the slabs is untested.", "warnings": ["Nothing tests how far the two crystals would react in time, or whether this interface could be grown. Other faces, endings or oxygen contents can give very different values."], "caution": "Some of these results are doubtful; see the notes after them.", "substrate": {"formula": "BaAu2P4", "space_group": "Fddd", "lattice_lengths_A": [6.518, 8.895, 21.862], "face": "(011)", "cells_in_the_ending": 1, "outer_planes_before_relaxing": "Au₂P₂, P₂ at 1.3 Å, Ba₂ at 1.6 Å, P₂ at 1.9 Å", "on_the_relaxed_bare_face": "each element's outermost atom lies at a depth of 0.0 Å for P, 0.3 Å for Au and 1.6 Å for Ba", "hse06_gap_eV": 0.77, "r2scan_rvv10_gap_without_spin_orbit_coupling_eV": 0.48, "spin_orbit_coupling_included": true, "bare_ionisation_energy_eV": 5.07, "bare_electron_affinity_eV": 4.3}, "film": {"formula": "BAs", "space_group": "F-43m", "lattice_lengths_A": [4.78, 4.78, 4.78], "face": "(111)B", "cells_in_the_ending": 4, "outer_planes_before_relaxing": "B, As₄ at 2.1 Å, B₄ at 2.8 Å", "on_the_relaxed_bare_face": "each element's outermost atom lies at a depth of 0.0 Å for B and 0.5 Å for As", "note": "The lattice lengths are the unstrained crystal's, and the bare levels the strained film's.", "hse06_gap_eV": 1.75, "r2scan_rvv10_gap_without_spin_orbit_coupling_eV": 1.34, "spin_orbit_coupling_included": true, "bare_ionisation_energy_eV": 5.2, "bare_electron_affinity_eV": 3.45}, "fit": "8 cells of BAs(111)B on 1 of BaAu₂P₄(011), with [10-1] along [100], in 76.9 Å² and 212 atoms; the film is strained by +0.8% and −3.6% in the plane and +0.4% along its normal", "values": {"valence_offset_eV": -0.05, "conduction_offset_eV": 0.93, "work_of_separation_J_per_m2": 1.59, "shortest_distance_across_A": 1.84, "interface_dipole_eV": 0.08, "alignment": "between types I and II, as the two valence edges are nearly level"}, "standard_errors": {"valence_offset_eV": 0.06, "conduction_offset_eV": 0.06, "interface_dipole_eV": 0.06}, "definitions": {"valence_offset_eV": "The film's valence edge less the substrate's.", "conduction_offset_eV": "The film's conduction edge less the substrate's.", "work_of_separation_J_per_m2": "The energy to part the interface into two relaxed slabs, with the film still strained.", "shortest_distance_across_A": "The shortest distance between an atom of the substrate and one of the film.", "interface_dipole_eV": "How far joining raises the film's levels against the substrate's, from where a common vacuum level puts them.", "standard_errors": "Rough allowances for tied endings, a field in a slab, charge in r²SCAN's bands or a semimetal's gap on the k-mesh. They aren't statistical, and leave out the method's own error."}, "search": ["the learned potential PET-MAD, with D3's dispersion, relaxed 32 placings of 2 pairs of endings, and has a work of separation of 1.62 J/m² for this one", "BaAu₂P₄ ends, before relaxing and in one cell of its face, in Au₂P₂, P₂ at 1.3 Å, Ba₂ at 1.6 Å, P₂ at 1.9 Å", "BAs(111)B is made neutral by a partly filled outer plane, and ends, before relaxing and in 4 cells of its face, in B, As₄ at 2.1 Å, B₄ at 2.8 Å"], "other_endings": ["in the same DFT with BAs ending in As₃, B₄ at 0.7 Å, As₄ at 2.8 Å, which ranks 0.28 J/m² behind: valence offset +0.22 eV, conduction offset +1.21 eV, dipole +1.01 eV and work of separation 1.04 J/m², with a bare ionisation energy of 5.86 eV for BAs and As–P nearest across (its joined cell's furthest atom, of P, moved 1.01 Å; less sure, for a field in a slab, next to no gap in the joined cell and states deep in a bare slab's gap)"], "bonding": "shortest distance across 1.84 Å (B–P, the film's atom first); contacts within 1.17 times their covalent radii and 0.7 Å of both atoms' shortest: B–P 5.2 per nm² at 1.84–1.90 Å, As–P 1.3 per nm² at 2.46 Å, As–Au 2.6 per nm² at 2.50–2.51 Å, As–Ba 2.6 per nm² at 3.42–3.48 Å", "structure": {"cell_A": [[6.518, 0.0, 0.0], [0.0, 11.801, 0.0], [0.0, 0.0, 60.48]], "symbols": "P P Au Au P P Ba Ba P P Au Au P P P P Au Au P P Ba Ba P P Au Au P P P P Au Au P P Ba Ba P P Au Au P P P P Au Au P P Ba Ba P P Au Au P P P P Au Au P P Ba Ba P P Au Au P P P P Au Au P P Ba Ba P P Au Au P P B B B As As As As B B B B As As As As B B B B As As As As B B B B As As As As B B B B As As As As B B B B As As As As B B B B As As As As B B B B As As As As B B B B As As As As B B B B As As As As B B B B As As As As B B B B As As As As B B B B As As As As B B B B As As As As B B B B As As As As B B B B As As As As B", "substrate_atoms": 84, "positions_from_the_learned_potential_A": [[2.77, 2.23, 7.55], [5.36, 8.13, 7.58], [3.52, 6.73, 7.86], [4.62, 0.84, 7.85], [0.16, 11.74, 8.66], [1.46, 5.84, 8.66], [5.12, 4.1, 9.09], [3.01, 10.01, 9.08], [1.22, 1.88, 9.03], [0.42, 7.78, 9.04], [5.0, 7.4, 10.36], [3.14, 1.5, 10.37], [6.05, 11.2, 10.69], [2.1, 5.3, 10.69], [5.17, 1.25, 11.55], [2.98, 7.15, 11.56], [0.03, 5.11, 11.85], [1.6, 11.01, 11.86], [3.66, 10.35, 12.89], [4.49, 4.45, 12.89], [1.63, 2.48, 13.19], [0.0, 8.38, 13.19], [4.49, 0.51, 13.5], [3.66, 6.41, 13.5], [1.63, 5.79, 14.54], [0.0, 11.69, 14.54], [2.86, 9.58, 14.79], [5.28, 3.68, 14.79], [2.03, 11.4, 15.72], [6.12, 5.5, 15.72], [3.26, 3.39, 15.97], [4.89, 9.29, 15.97], [0.4, 8.67, 17.01], [1.23, 2.77, 17.01], [4.89, 0.8, 17.31], [3.26, 6.7, 17.31], [1.23, 10.63, 17.62], [0.4, 4.73, 17.62], [4.89, 4.11, 18.66], [3.26, 10.01, 18.66], [6.12, 7.9, 18.91], [2.03, 2.0, 18.91], [5.28, 9.73, 19.84], [2.86, 3.83, 19.84], [6.52, 1.72, 20.09], [1.63, 7.62, 20.09], [3.66, 7.0, 21.13], [4.49, 1.1, 21.13], [1.63, 10.93, 21.43], [0.0, 5.03, 21.43], [4.49, 8.96, 21.74], [3.66, 3.06, 21.74], [1.63, 2.44, 22.78], [0.0, 8.34, 22.78], [2.86, 6.23, 23.03], [5.28, 0.33, 23.03], [2.03, 8.05, 23.96], [6.12, 2.15, 23.96], [3.26, 0.04, 24.21], [4.89, 5.94, 24.21], [0.4, 5.32, 25.25], [1.23, 11.22, 25.25], [4.89, 9.25, 25.55], [3.26, 3.35, 25.55], [1.23, 7.28, 25.85], [0.4, 1.38, 25.85], [4.82, 0.73, 26.97], [3.32, 6.64, 26.97], [6.28, 4.58, 27.2], [1.85, 10.45, 27.19], [5.51, 6.47, 28.07], [2.66, 0.52, 28.07], [6.29, 10.25, 28.35], [1.84, 4.31, 28.33], [3.92, 3.78, 29.32], [4.23, 9.73, 29.39], [2.04, 7.36, 29.83], [6.21, 1.53, 29.77], [5.48, 5.7, 30.13], [2.77, 11.52, 30.11], [0.89, 10.2, 30.9], [0.81, 4.29, 30.92], [3.06, 2.99, 31.11], [5.2, 8.97, 31.17], [0.98, 11.78, 52.91], [2.54, 2.83, 52.93], [4.1, 11.78, 52.91], [4.32, 1.95, 52.75], [2.54, 10.61, 52.78], [0.76, 1.95, 52.75], [5.8, 10.75, 52.71], [2.54, 10.74, 50.62], [4.19, 1.89, 50.61], [5.8, 10.73, 50.56], [0.9, 1.89, 50.61], [5.8, 0.88, 49.89], [0.91, 3.83, 49.9], [2.54, 0.89, 49.92], [4.18, 3.83, 49.9], [0.92, 3.82, 47.85], [5.8, 0.87, 47.85], [4.17, 3.82, 47.85], [2.54, 0.87, 47.85], [0.92, 11.67, 47.14], [2.54, 2.82, 47.14], [4.17, 11.67, 47.14], [5.8, 2.82, 47.14], [2.54, 2.84, 45.07], [0.92, 11.69, 45.07], [5.8, 2.84, 45.07], [4.17, 11.69, 45.07], [2.54, 10.69, 44.37], [4.17, 1.84, 44.37], [5.8, 10.69, 44.37], [0.92, 1.84, 44.37], [4.17, 1.85, 42.3], [2.54, 10.7, 42.3], [0.92, 1.85, 42.3], [5.8, 10.7, 42.3], [0.92, 3.8, 41.6], [5.8, 0.85, 41.6], [4.17, 3.8, 41.6], [2.54, 0.85, 41.6], [5.8, 0.87, 39.53], [4.17, 9.72, 39.53], [2.54, 0.87, 39.53], [0.92, 9.72, 39.53], [2.54, 2.82, 38.83], [0.92, 11.67, 38.83], [5.8, 2.82, 38.83], [4.17, 11.67, 38.83], [0.93, 11.67, 36.76], [2.55, 2.81, 36.76], [4.19, 11.67, 36.78], [5.81, 2.81, 36.76], [4.19, 1.81, 36.08], [2.58, 10.66, 36.06], [0.92, 1.81, 36.05], [5.82, 10.67, 36.08], [2.6, 10.65, 33.96], [4.22, 1.77, 34.04], [5.85, 10.68, 34.02], [0.9, 1.77, 33.97], [5.81, 0.79, 33.17], [4.27, 9.59, 33.36], [2.59, 0.8, 33.3], [0.97, 9.65, 33.36], [2.88, 1.14, 31.31], [4.23, 5.88, 52.91], [5.8, 8.73, 52.93], [0.84, 5.88, 52.91], [1.06, 7.85, 52.75], [5.8, 4.71, 52.78], [4.02, 7.85, 52.75], [2.54, 4.85, 52.71], [5.8, 4.83, 50.62], [0.93, 7.79, 50.61], [2.55, 4.83, 50.56], [4.16, 7.79, 50.61], [2.54, 6.78, 49.89], [4.17, 9.73, 49.9], [5.8, 6.79, 49.92], [0.92, 9.73, 49.9], [4.17, 9.72, 47.85], [2.54, 6.77, 47.85], [0.92, 9.72, 47.85], [5.8, 6.77, 47.85], [4.17, 5.77, 47.14], [5.8, 8.72, 47.14], [0.92, 5.77, 47.14], [2.54, 8.72, 47.14], [5.8, 8.74, 45.07], [4.17, 5.79, 45.07], [2.54, 8.74, 45.07], [0.92, 5.79, 45.07], [5.8, 4.79, 44.37], [0.92, 7.74, 44.37], [2.54, 4.79, 44.37], [4.17, 7.74, 44.37], [0.92, 7.75, 42.3], [5.8, 4.8, 42.3], [4.17, 7.75, 42.3], [2.54, 4.8, 42.3], [4.17, 9.7, 41.6], [2.54, 6.75, 41.6], [0.92, 9.7, 41.6], [5.8, 6.75, 41.6], [2.54, 6.77, 39.53], [0.92, 3.82, 39.53], [5.8, 6.77, 39.53], [4.17, 3.82, 39.53], [5.8, 8.72, 38.83], [4.17, 5.77, 38.83], [2.54, 8.72, 38.83], [0.92, 5.77, 38.83], [4.15, 5.76, 36.78], [5.8, 8.71, 36.77], [0.9, 5.76, 36.76], [2.54, 8.71, 36.77], [0.91, 7.71, 36.06], [5.77, 4.76, 36.05], [4.16, 7.71, 36.09], [2.53, 4.76, 36.07], [5.74, 4.75, 33.95], [0.93, 7.67, 33.98], [2.51, 4.77, 34.01], [4.13, 7.66, 34.05], [2.54, 6.69, 33.18], [0.86, 3.76, 33.36], [5.76, 6.71, 33.3], [4.08, 3.68, 33.32], [5.44, 7.11, 31.32]], "relaxed_positions_A": [[2.77, 2.23, 7.55], [5.36, 8.13, 7.58], [3.52, 6.73, 7.86], [4.62, 0.84, 7.85], [0.16, 11.74, 8.66], [1.46, 5.84, 8.66], [5.12, 4.1, 9.09], [3.01, 10.01, 9.08], [1.22, 1.88, 9.03], [0.42, 7.78, 9.04], [5.0, 7.4, 10.36], [3.14, 1.5, 10.37], [6.05, 11.2, 10.69], [2.1, 5.3, 10.69], [5.17, 1.25, 11.55], [2.98, 7.15, 11.56], [0.03, 5.11, 11.85], [1.6, 11.01, 11.86], [3.66, 10.35, 12.89], [4.49, 4.45, 12.89], [1.63, 2.48, 13.19], [0.0, 8.38, 13.19], [4.49, 0.51, 13.5], [3.66, 6.41, 13.5], [1.63, 5.79, 14.54], [0.0, 11.69, 14.54], [2.86, 9.58, 14.79], [5.28, 3.68, 14.79], [2.03, 11.4, 15.72], [6.12, 5.5, 15.72], [3.26, 3.39, 15.97], [4.89, 9.29, 15.97], [0.4, 8.67, 17.01], [1.23, 2.77, 17.01], [4.89, 0.8, 17.31], [3.26, 6.7, 17.31], [1.23, 10.63, 17.62], [0.4, 4.73, 17.62], [4.89, 4.11, 18.66], [3.26, 10.01, 18.66], [6.12, 7.9, 18.91], [2.03, 2.0, 18.91], [5.28, 9.73, 19.84], [2.86, 3.83, 19.84], [6.52, 1.72, 20.09], [1.63, 7.62, 20.09], [3.66, 7.0, 21.13], [4.49, 1.1, 21.13], [1.63, 10.93, 21.43], [0.0, 5.03, 21.43], [4.49, 8.96, 21.74], [3.66, 3.06, 21.74], [1.63, 2.44, 22.78], [0.0, 8.34, 22.78], [2.86, 6.23, 23.03], [5.28, 0.33, 23.03], [2.03, 8.05, 23.96], [6.12, 2.15, 23.96], [3.26, 0.04, 24.21], [4.89, 5.94, 24.21], [0.4, 5.32, 25.25], [1.23, 11.22, 25.25], [4.89, 9.25, 25.55], [3.26, 3.35, 25.55], [1.23, 7.28, 25.85], [0.4, 1.38, 25.85], [4.81, 0.72, 26.96], [3.29, 6.65, 27.0], [6.16, 4.61, 27.18], [1.85, 10.41, 27.18], [5.49, 6.52, 28.1], [2.61, 0.52, 28.05], [6.29, 10.26, 28.34], [1.71, 4.25, 28.3], [3.81, 3.68, 29.21], [4.2, 9.79, 29.42], [2.11, 7.34, 29.88], [6.18, 1.49, 29.79], [5.56, 5.73, 30.18], [2.73, 11.46, 30.08], [0.9, 10.17, 30.96], [0.89, 4.27, 30.97], [3.08, 2.88, 31.03], [5.18, 9.0, 31.19], [1.02, 11.8, 52.95], [2.59, 2.84, 52.97], [4.15, 11.79, 52.95], [4.36, 1.96, 52.79], [2.59, 10.62, 52.82], [0.81, 1.96, 52.79], [5.85, 10.76, 52.75], [2.59, 10.75, 50.66], [4.23, 1.9, 50.66], [5.85, 10.75, 50.6], [0.95, 1.9, 50.66], [5.85, 0.9, 49.94], [0.96, 3.84, 49.94], [2.59, 0.9, 49.96], [4.23, 3.84, 49.94], [0.96, 3.83, 47.89], [5.85, 0.88, 47.89], [4.22, 3.83, 47.89], [2.59, 0.88, 47.89], [0.96, 11.68, 47.19], [2.59, 2.83, 47.19], [4.22, 11.68, 47.19], [5.85, 2.83, 47.19], [2.59, 2.85, 45.12], [0.96, 11.7, 45.12], [5.85, 2.85, 45.12], [4.22, 11.7, 45.12], [2.59, 10.7, 44.41], [4.22, 1.85, 44.41], [5.85, 10.7, 44.41], [0.96, 1.85, 44.41], [4.22, 1.87, 42.35], [2.59, 10.72, 42.35], [0.96, 1.87, 42.35], [5.85, 10.72, 42.35], [0.96, 3.82, 41.64], [5.85, 0.87, 41.64], [4.22, 3.82, 41.64], [2.59, 0.87, 41.64], [5.85, 0.88, 39.57], [4.22, 9.73, 39.57], [2.59, 0.88, 39.57], [0.96, 9.73, 39.57], [2.59, 2.83, 38.87], [0.96, 11.68, 38.87], [5.85, 2.83, 38.87], [4.22, 11.68, 38.87], [0.98, 11.68, 36.8], [2.59, 2.82, 36.8], [4.24, 11.68, 36.82], [5.86, 2.83, 36.8], [4.23, 1.82, 36.11], [2.63, 10.68, 36.11], [0.97, 1.82, 36.08], [5.87, 10.68, 36.12], [2.66, 10.67, 34.02], [4.27, 1.79, 34.06], [5.92, 10.7, 34.07], [0.95, 1.79, 34.0], [5.87, 0.8, 33.19], [4.33, 9.62, 33.42], [2.64, 0.81, 33.34], [1.03, 9.68, 33.42], [2.93, 1.06, 31.34], [4.28, 5.9, 52.95], [5.84, 8.74, 52.97], [0.89, 5.89, 52.95], [1.1, 7.86, 52.79], [5.85, 4.72, 52.82], [4.07, 7.86, 52.79], [2.59, 4.86, 52.75], [5.85, 4.85, 50.66], [0.97, 7.8, 50.66], [2.59, 4.85, 50.6], [4.21, 7.8, 50.66], [2.59, 6.8, 49.94], [4.22, 9.75, 49.94], [5.85, 6.8, 49.96], [0.97, 9.74, 49.94], [4.22, 9.73, 47.89], [2.59, 6.78, 47.89], [0.96, 9.73, 47.89], [5.85, 6.78, 47.89], [4.22, 5.78, 47.19], [5.85, 8.73, 47.19], [0.96, 5.78, 47.19], [2.59, 8.73, 47.19], [5.85, 8.75, 45.12], [4.22, 5.8, 45.12], [2.59, 8.75, 45.12], [0.96, 5.8, 45.12], [5.85, 4.8, 44.41], [0.96, 7.75, 44.41], [2.59, 4.8, 44.41], [4.22, 7.75, 44.41], [0.96, 7.77, 42.35], [5.85, 4.82, 42.35], [4.22, 7.77, 42.35], [2.59, 4.82, 42.35], [4.22, 9.72, 41.64], [2.59, 6.77, 41.64], [0.96, 9.72, 41.64], [5.85, 6.77, 41.64], [2.59, 6.78, 39.57], [0.96, 3.83, 39.57], [5.85, 6.78, 39.57], [4.22, 3.83, 39.57], [5.85, 8.73, 38.87], [4.22, 5.78, 38.87], [2.59, 8.73, 38.87], [0.96, 5.78, 38.87], [4.2, 5.78, 36.81], [5.85, 8.73, 36.81], [0.94, 5.78, 36.79], [2.58, 8.73, 36.81], [0.95, 7.72, 36.1], [5.82, 4.77, 36.09], [4.21, 7.72, 36.13], [2.58, 4.77, 36.11], [5.78, 4.77, 33.97], [0.98, 7.7, 34.03], [2.55, 4.79, 34.04], [4.17, 7.69, 34.09], [2.58, 6.71, 33.21], [0.92, 3.78, 33.41], [5.81, 6.74, 33.36], [4.12, 3.71, 33.33], [5.48, 7.13, 31.37]], "largest_force_eV_per_A": 0.077}, "notes_on_the_results": {"warnings": ["Alone, the slab of BaAu₂P₄ has states deep in its gap, as a face that isn't fully reconstructed does. Its bare levels, the dipole and the work may therefore be far from a real surface's, and so may the line-up where the crystals hardly bond.", "The slab of BAs carries a field, by which its levels are put 0.39 eV higher at the interface than in its middle. The values are less sure for that.", "Alone, the slab of BAs has states deep in its gap, as a face that isn't fully reconstructed does. Its bare levels, the dipole and the work may therefore be far from a real surface's, and so may the line-up where the crystals hardly bond.", "The joined cell has next to no gap in r²SCAN, so the offsets depend on how the states there are filled.", "Alone, the slab of BAs has rearranged, moving an atom of B by 2.3 Å. Its bare levels are that slab's, and the work is measured against it."]}, "run_times": ["structure search with the learned potential PET-MAD and D3 (212 atoms): 828 s on 16 vCPUs (AMD EPYC).", "r²SCAN+rVV10 potentials and edges of a bulk crystal in our DFT code, 2 runs (2 to 14 atoms): 4 to 11 s each on 16 vCPUs (AMD EPYC).", "HSE06 band edges of a bulk crystal in our DFT code, 2 runs (2 to 14 atoms): 8 to 13 s each on 16 vCPUs (AMD EPYC, Intel Xeon).", "r²SCAN+rVV10 relaxation of a slab in our DFT code, 5 runs (84 to 212 atoms): 369 to 2,210 s each on 16 vCPUs (Intel Xeon).", "r²SCAN+rVV10 single point of a slab in our DFT code, 5 runs (84 to 212 atoms): 65 to 538 s each on 16 vCPUs (AMD EPYC)."]}